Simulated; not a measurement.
{"formula": "Mg5AgIn4", "space_group": "P4/mmm", "property": "Bader charges", "method": {"name": "r²SCAN, with Bader's analysis of the density", "program": "our DFT code", "known_error": "In our tests on over 100 crystals, our DFT code's and VASP's mean charges of an element differed by 0.01 e in the median, and by about 0.3 e at most, in perchlorates, where our DFT code's match a calculation with all the electrons."}, "notes": ["Sites are numbered by element in the order of the structure's list, and are given only where an element's atoms differ by 0.05 e or more.", "A Bader charge is not an oxidation state: in a salt it's usually smaller, and in an alloy it also counts how the atoms share the space.", "Our own script averages the atoms' charges, and gives any maximum of the density on a bond between two like atoms of a non-metal or metalloid to those atoms.", "Electrons between the atoms, as in an electride, count as an atom's unless the density has a maximum there."], "caution": "The crystal's structure or ground state is in some doubt; see the notes after the results.", "values": {"mean_charges_e": {"Mg": 1.45, "Ag": -1.8, "In": -1.37}, "charges_of_unlike_sites_e": {"Mg1": 1.41, "Mg2": 1.42, "Mg3": 1.51, "In1": -1.41, "In2": -1.33}, "mean_basin_volumes_Å3": {"Mg": 7.8, "Ag": 32.4, "In": 36.7}}, "structure": {"cell": {"a": 3.231, "c": 20.891}, "sites": [["Mg", "1a", 0, 0, 0], ["Mg", "2g", 0, 0, 0.2094], ["Mg", "2g", 0, 0, 0.4173], ["Ag", "1d", 0.5, 0.5, 0.5], ["In", "2h", 0.5, 0.5, 0.1046], ["In", "2h", 0.5, 0.5, 0.313]], "relaxed_in": "r²SCAN", "starting_structure": "a guess, made by putting other elements into another crystal's structure, and relaxing or resizing it with learned potentials"}, "ground_state": {"method": "r²SCAN", "program": "our DFT code", "energy_above_hull_meV_per_atom": 10, "magnetic_order": "none"}, "notes_on_the_results": {"notes": ["The remaining notes are on the crystal's structure and ground state.", "Learned potentials relaxed some other structures of this formula and put them higher, and DFT didn't calculate them, so one may still be lower."]}, "run_times": {"this_property": ["Our DFT code, r²SCAN single point with Bader charges (10 atoms, 484 k-points): 17 s on 4 vCPUs (AMD EPYC)."]}}